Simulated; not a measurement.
{"reaction": "AlH(CH3)2 + OH → AlH(CH2)(CH3) + H2O", "what": "Abstraction in the gas: OH takes H from C.", "about": "One reaction of two uncharged molecules in the gas. The first is a precursor for atomic layer or chemical vapour deposition, a fragment of one or the product of its earlier exchanges, and the other a co-reactant, etchant, by-product or radical that it may meet. Such reactions run where doses overlap, and are only analogues of those on a surface. The reaction was listed by rule, so the same pair may react faster in another way, and its molecules may never have been made. Each is taken as a monomer, though some, such as BH3 and many of Al's, dimerise. Formulas show which atoms are joined, and no multiple bonds.", "method": {"program": "PySCF 2.15.1, in Gaussian basis sets with density fitting. Elements beyond Kr have scalar-relativistic core potentials, and lighter ones no relativity.", "search": "The learned potential OrbMol-v2 searched each molecule's shapes, conformers and spins. It sought the path from random guesses with the bonds half made, and by drawing the free molecules together, and followed each saddle down on both sides. Isomers of one complex are taken to interconvert freely.", "structures": "The lowest few forms of each molecule and the lowest path's saddles were relaxed in ωB97X-D3(BJ), in def2-TZVP with def2-SVP on C and H. So were that path's intermediates, and the reactants' complex and the deepest one where the potential binds them by over 34 kJ/mol, in one whole spin. That functional also gave the harmonic vibrations (by finite differences), the dipoles, the Mayer bond orders and the Hirshfeld charges, whose free atoms are spherical, spin-restricted Hartree–Fock ones.", "energies": "Single points on those structures in def2-TZVPD, with no counterpoise correction. ωB97M-V is the main method, and each molecule has the spin that is lowest in it. Open shells are unrestricted, and so is a singlet saddle, pair's complex or molecule with a partly filled d shell, where ωB97X-D3(BJ) finds that lower. Those states were tested for stability only in that functional, from which the others start. The d⁰ molecules of Cr, Ru and Os were tested too, unless a doubt says otherwise, but are taken as open shells only where all four functionals prefer that by 8 kJ/mol or more, since exact exchange favours it. Other singlet molecules are restricted and untested. r²SCAN has no exact exchange, and usually puts barriers too low. Spin–orbit coupling is left out, but for the levels of free O, OH and halogen atoms, which are from separate first-order PBE0 runs in our DFT code.", "CCSD(T)": "On restricted Hartree–Fock orbitals with a frozen core, in def2-TZVPP, plus MP2's change on going to def2-QZVPP. It isn't extrapolated to a complete basis. Transition metals' outer s and p shells, and the d shells of Ga to Br and In to I, are correlated in these valence bases with no counterpoise correction, which overbinds their saddles and complexes (by up to 26 kJ/mol, or 39%, in a few tests in MP2).", "thermal_terms": "Ideal gases at 1 bar, of rigid rotors with unscaled harmonic vibrations, each in one conformer. The entropy of modes under about 100 cm⁻¹ is damped by Grimme's formula. All the methods share these terms.", "rates": "Transition-state theory from the free reactants over each saddle, with Eckart's tunnelling. That is in series with their meeting, as hard spheres 5 Å across, and with the products' parting, by detailed balance with such a meeting (or for a single product, with its falling apart at kT/h). They're forward rates, in the limit of high pressure, with any complex in a steady state. An error of 10 kJ/mol changes one eightfold at 300 °C. The shared entropies' error can be tenfold too, and isn't in the spread."}, "known_errors": ["Against measurements on small molecules, ωB97M-V missed three of our five marks. Its reaction enthalpies are off by 7 kJ/mol on average (8%) in 27 cases with no transition metal, which passed, and by 20 (24%) in 14 with one, which missed. Its 16 rates of abstraction are off threefold on average, which passed. Its 12 other rates are off twentyfold, and their changes between like cases by 106%, which missed. The worst are its only two of transition metals: Ti(NMe2)4 with NH3 is ten million times too slow, for no known reason, and Fe(CO)4 with H2, which changes spin, 20,000 times too fast. Its 20 activation energies are off by 7 kJ/mol (42%), which missed. In that order CCSD(T), which lacks that Ti case, is off by 6%, 16%, elevenfold, eightfold and 21%. Four more cases have no calculated rate. Nearly all the rates are of silanes and germanes, and none is of Mo, W, Ru, Rh or Ir, nor of an exchange between centres, a silylation, an addition to an oxo or a transfer of O.", "In 47 random cases with a rate, most of them small, a separate search from other random starts gave one over ten times higher in 1 (2%), by 300,000 times, and over ten times lower in 2.", "DFT refines only the potential's lowest saddle for a stage, unless that fails. "], "molecules": {"AlH(CH3)2": {"spin": "singlet", "reacting_bonds": ["C–H 1.11 Å, order 0.93"], "charges_e": ["Al +0.55", "C -0.32"], "dipole_D": 0.75, "symmetry_number": 2}, "OH": {"spin": "doublet", "dipole_D": 1.75, "symmetry_number": 1}, "AlH(CH2)(CH3)": {"spin": "doublet", "charges_e": ["Al +0.52"], "dipole_D": 0.84, "symmetry_number": 1}, "H2O": {"spin": "singlet", "reacting_bonds": ["O–H 0.96 Å, order 1.00"], "dipole_D": 2.05, "symmetry_number": 2}}, "reaction_enthalpy_at_298_K_kJ_mol": {"ωB97M-V": -79.2, "PW6B95-D3(BJ)": -77.6, "PBE0-D3(BJ)": -79.0, "r²SCAN-D4": -84.4, "CCSD(T)": -86.9, "range": "9.3 kJ/mol, 11% of their mean size", "signs": "agree"}, "of_which_zero_point_kJ_mol": 1.5, "reaction_entropy_at_298_K_J_mol_K": 2.0, "ωB97M-V_reaction_free_energy_at_1_bar_kJ_mol": {"100 °C": -80.3, "200 °C": -81.1, "300 °C": -81.9, "400 °C": -82.8}, "paths": [{"whole_spin": "doublet", "tries": 336, "path": "The lowest found. A lower one may exist.", "stages": [{"saddle_between": "the reactants' complex and the products' complex, by descents in DFT", "imaginary_mode_cm-1": "1258i", "enthalpy_over_the_free_reactants_at_298_K_kJ_mol": {"ωB97M-V": -102.5, "PW6B95-D3(BJ)": -104.6, "PBE0-D3(BJ)": -113.5, "r²SCAN-D4": -130.5, "CCSD(T)": -106.5, "range": "28.0 kJ/mol, 25% of their mean size", "signs": "agree"}, "of_which_zero_point_kJ_mol": 1.5, "entropy_at_298_K_J_mol_K": -152.0, "parting": ["C–H 1.43 Å, order 0.45"], "forming": ["O–H 1.23 Å, order 0.45"], "other_bonds_between_the_two": ["Al–O 1.89 Å, order 0.65"], "charge_on_the_first_reactants_atoms_e": 0.1, "spin_on_them": 0.94, "structure_Å": "Al 0.00 0.00 0.00; C 1.88 0.23 -0.44; H 2.53 0.08 0.43; H 2.09 1.24 -0.84; H 2.20 -0.49 -1.21; C -0.77 1.63 1.10; H -1.47 1.48 1.92; H -0.19 2.56 1.24; H -1.23 1.37 -0.23; H -0.63 -1.36 0.55; O -1.15 0.75 -1.29; H -1.97 0.29 -1.51"}], "lowest_complexes_found": [{"what": "the reactants' complex", "enthalpy_over_the_free_reactants_at_298_K_kJ_mol": {"ωB97M-V": -218.3, "PW6B95-D3(BJ)": -222.3, "PBE0-D3(BJ)": -218.4, "r²SCAN-D4": -236.9, "range": "18.6 kJ/mol, 8% of their mean size", "signs": "agree"}, "entropy_at_298_K_J_mol_K": -120.6, "parting": ["C–H 1.09 Å, order 0.95"], "forming": ["O–H 3.11 Å, order 0.00"], "other_bonds_between_the_two": ["Al–O 1.72 Å, order 1.15"], "charge_on_the_first_reactants_atoms_e": 0.26, "spin_on_them": 0.97}]}], "rates": {"°C": [100, 200, 300, 400], "log10_rate_constant_cm3_per_molecule_and_s": {"ωB97M-V": [-9.2, -9.2, -9.1, -9.1], "PW6B95-D3(BJ)": [-9.2, -9.2, -9.1, -9.1], "PBE0-D3(BJ)": [-9.2, -9.2, -9.1, -9.1], "r²SCAN-D4": [-9.2, -9.2, -9.1, -9.1], "CCSD(T)": [-9.2, -9.2, -9.1, -9.1], "range": [0.0, 0.0, 0.0, 0.0]}, "ωB97M-V_log10_chance_per_collision": [0.0, 0.0, 0.0, 0.0], "ωB97M-V_limited_at_300_°C_by": "the reactants' meeting, so this is only a ceiling, and the need to line up can make the real rate far lower", "ωB97M-V_tunnelling_factor_at_the_highest_saddle": [1.0, 1.0, 1.0, 1.0]}, "doubts": ["Some of these results are doubtful; see the notes after them."], "notes_on_the_results": {"doubts": ["Its highest saddle lies below the free reactants in electronic energy, where transition-state theory overstates the rate. No barrier was sought on the way into the complex before it.", "At 100 °C and 1 bar a complex's free energy in ωB97M-V is 93 kJ/mol under both the free reactants' and the products'. So once collisions have cooled it the pair can be held there, and the products may come far more slowly than this rate, which counts only free reactants."]}, "run_times": ["search over shapes, conformers and spins, with the learned potential OrbMol-v2, 4 runs (2 to 10 atoms): 9 to 25 s each on 4 vCPUs (AMD EPYC, Intel Xeon).", "ωB97X-D3(BJ) relaxations and vibrations, and single points in four functionals, in PySCF, 4 runs (2 to 10 atoms): 7 to 182 s each on 4 vCPUs (AMD EPYC).", "search for a reaction's path, with the learned potential OrbMol-v2, 2 runs (12 atoms): 207 to 373 s each on 16 vCPUs (AMD EPYC).", "ωB97X-D3(BJ) saddle search and vibrations, and single points in four functionals, in PySCF (12 atoms): 831 s on 4 vCPUs (AMD EPYC).", "ωB97X-D3(BJ) relaxation of a complex, its vibrations, and single points in four functionals, in PySCF (12 atoms): 424 s on 4 vCPUs (AMD EPYC).", "CCSD(T) in a triple-zeta basis, and MP2 in that and a quadruple-zeta one, in PySCF, 2 runs (9 to 12 atoms): 284 to 1,837 s each on 8 vCPUs (AMD EPYC).", "CCSD(T) in a triple-zeta basis, and MP2 in that and a quadruple-zeta one, in PySCF, 3 runs (2 to 10 atoms): 5 to 158 s each on 4 vCPUs (AMD EPYC)."]}